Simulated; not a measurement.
{"property": "migration barrier, by several methods", "host": "GaAs", "host_structure": "zinc-blende", "defect": "interstitial H", "charge": -1, "unpaired_electrons": 0, "definition": "The highest point of the lowest path that was found on which the guest can travel without end in at least one direction, counted from the defect's lowest form (a form is a relaxed local minimum), at a fixed charge and spin. As for diffusion in equilibrium, the path needn't pass through that form, though a guest that starts there has to get out of it first. The guest may take a host atom's site while that atom stays beside it (within 3.3 Å for the lowest form, unless the path has a lower one, and about 4.7 Å on the way, or 0.3 Å more in the larger cell). It leaves out the energy to form the defect, and any trapping at others. That path is r²SCAN's, for travel in all three dimensions. A rough first look in r²SCAN tried the charges +1 and −1. This one was taken as the lowest of those over part of the gap. It needn't be the stable one at a given Fermi level.", "in_every_method": "The structures are r²SCAN's, in fixed supercells on the host's r²SCAN lattice, and the other methods' values are at those. A method shares the doubts of those that it builds on. There is no zero-point, thermal or spin–orbit term, and the two functionals have no added dispersion term. The values are for supercells with no spin polarisation, and a state with opposite moments on two parts of the defect can be lower. A charged cell has a uniform background, and no correction, which would nearly cancel in a barrier.", "check_against_measurements": "The measured barriers were of guests and vacancies, mostly in silicon, all under 2.1 eV, and none of a halogen. RPA+ and CCSD(T) came no nearer than r²SCAN. The search can miss a lower form or path, which no later method would mend, and a measured barrier can include trapping or be along a harder direction.", "methods": [{"method": "r²SCAN", "program": "dft", "how": "Plane-wave PAW DFT, on the host's r²SCAN lattice, with the supercell fixed and all atoms free. Forms were relaxed from many starts and joined by climbing-image elastic bands, in r²SCAN at 420 eV, in 64 sites with 2×2×2 k-points. The search then went on from its low forms and hops in 216 sites with one mean-value k-point. In all it took 95 relaxations and 61 bands in r²SCAN. r²SCAN's barrier is from single points on the deciding structures, at 520 eV with 2×2×2 k-points. Those runs were made earlier, and aren't among the times below.", "known_error": "It missed 20 measured barriers in covalent semiconductors by 0.11 eV on average (at worst 0.75 too low).", "barrier_eV": 0.97}, {"method": "HSE06", "program": "dft", "how": "r²SCAN's value, plus the change from r²SCAN to HSE06 in self-consistent single points, in 64 sites at 520 eV with 2×2×2 k-points.", "known_error": "It missed 20 measured barriers in covalent semiconductors by 0.14 eV on average (at worst 0.76 too low).", "barrier_eV": 0.98}, {"method": "RPA+ on r²SCAN's orbitals", "program": "dft", "how": "r²SCAN's value, plus the change from r²SCAN to exact exchange with random-phase correlation and a local short-range correction, evaluated once on r²SCAN's orbitals. That is for the whole cell of 64 sites at 500 eV, without the cores' correlation, at the one k-point (½, ½, 0).", "known_error": "It missed 19 measured barriers in covalent semiconductors by 0.11 eV on average (at worst 0.78 too low). Another k-point moved its change by up to 0.24 eV in a test with a small gap, and by 0.03 or less in four others.", "barrier_eV": 0.98, "each_run_with_its_scf": ["33.6 minutes on 32 vCPUs, with 25 GiB", "40.2 minutes on 32 vCPUs, with 25 GiB"]}, {"method": "RPA+ on HSE06's orbitals", "program": "dft", "how": "HSE06's value, plus the change from HSE06 to exact exchange with random-phase correlation and a local short-range correction, evaluated once on HSE06's orbitals. That is for the whole cell of 64 sites at 500 eV, without the cores' correlation, at the one k-point (½, ½, 0).", "known_error": "It missed 20 measured barriers in covalent semiconductors by 0.11 eV on average (at worst 0.77 too low). Other k-points moved its change by up to 0.05 eV in five hops in Si and Ge.", "barrier_eV": 0.99, "each_run_with_its_scf": ["38.5 minutes on 32 vCPUs, with 32 GiB", "41.0 minutes on 32 vCPUs, with 32 GiB"]}, {"method": "CCSD(T) embedded in RPA+", "program": "dft", "how": "The value in RPA+ on HSE06's orbitals, plus the change when coupled cluster with singles, doubles and perturbative triples replaces it for 12 electrons on and around 1 H and 1 Ga, in the same cell and at the same k-point. It keeps about 8 to 11 virtual natural orbitals for each occupied one, with an MP2 correction for more. The rest of the crystal stays in RPA+.", "known_error": "It missed 20 measured barriers in covalent semiconductors by 0.11 eV on average (at worst 0.73 too low). A larger region or more virtual orbitals moved it by up to 0.03 eV in five simple closed-shell hops.", "barrier_eV": 0.99, "each_run_with_its_scf_and_rpa": ["60.9 minutes on 32 vCPUs, with 32 GiB", "63.4 minutes on 32 vCPUs, with 32 GiB"]}], "warnings_in_those_runs": {"correlation_precision": "With these settings, the correlated method runs partly below double precision."}, "structures": {"about": "r²SCAN's places in the smaller cell, in Å, of the atoms near the change, at the minimum and then at the saddle, where like atoms are paired by nearness. The saddle needn't lie beside the minimum, so the arrows needn't show a single hop, and an atom's periodic image may be nearer to the guest than the place that is shown. A star marks CCSD(T)'s region.", "unit_cell_ang": [[5.667, 0.0, 0.0], [0.0, 5.667, 0.0], [0.0, 0.0, 5.667]], "supercell_ang": [[0.0, -11.334, 0.0], [-11.334, 0.0, 0.0], [0.0, 0.0, -11.334]], "atoms": ["H* 0.00 0.00 0.00 → 1.36 -0.82 -1.36", "Ga* 0.95 0.95 -0.95 → 1.36 0.92 -1.36", "As -0.10 -0.10 -2.87 → -0.25 0.03 -2.97", "As 2.88 -0.10 0.10 → 2.97 0.03 0.26", "Ga -1.46 -1.46 -1.37 → -1.48 -1.44 -1.43", "Ga 1.37 -1.46 1.47 → 1.43 -1.44 1.48", "Ga -1.47 1.38 1.47 → -1.46 1.37 1.47", "As 2.78 -2.89 -2.77 → 2.74 -2.80 -2.74", "As -0.05 -2.89 0.06 → -0.03 -2.80 0.03", "As -0.10 2.88 0.10 → 0.01 2.64 0.00", "As -2.90 -0.05 0.06 → -2.89 -0.06 0.05", "As -0.05 -0.05 2.90 → -0.05 -0.06 2.89", "Ga 1.37 -1.48 -4.23 → 1.29 -1.44 -4.19", "Ga 4.23 -1.48 -1.37 → 4.19 -1.44 -1.28"]}, "run_times": ["r²SCAN single point, in the DFT code, 2 runs (65 atoms): 32 s each on 16 vCPUs (AMD EPYC).", "HSE06 single point, in the DFT code, 2 runs (65 atoms): 169 to 176 s each on 16 vCPUs (AMD EPYC).", "RPA+ single point on r²SCAN's orbitals, in the DFT code, 2 runs (65 atoms): 2,020 to 2,417 s each on 32 vCPUs (AMD EPYC).", "RPA+ single point on HSE06's orbitals, in the DFT code, 2 runs (65 atoms): 2,309 to 2,461 s each on 32 vCPUs (AMD EPYC).", "CCSD(T) within RPA+ single point on HSE06's orbitals, in the DFT code, 2 runs (65 atoms): 3,656 to 3,805 s each on 32 vCPUs (AMD EPYC)."]}